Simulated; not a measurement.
{"series": "Adsorption of compounds of Ga on Si(100)-(2×1), with one H on each dimer atom", "what_changes": "the ligands", "about": "These values are gathered from the members' own records, and the series may have further members that aren't given here. A pair of members is compared in the methods that have both. The methods disagree on it if two put it in opposite orders, each by more than any stated margin, and it's otherwise too close to tell if one is within that margin. Signs are counted likewise. A percentage is null where the mean size is within the margin. Agreement between methods doesn't show that they're right.", "quantities": [{"quantity": "adsorption energy, in eV", "methods_and_checks": ["Plane-wave PAW DFT, with one adsorbate in a periodic slab's cell. A learned potential proposed the poses, r²SCAN+rVV10 relaxed the best, and the other functionals took its lowest structure, which they relaxed again on metals and left as it was elsewhere, so another form may be lower in them. Each value is for the lowest structure found in which the adsorbate stays whole, counted from the clean slab and the free adsorbate, and is negative for binding. A member that reacted in every start, or in effect in its lowest structure, is missing. Reactions weren't searched for and no barrier was calculated, so a member with no remark on a lower product may be only metastable too. Members can also differ in their cell, as each one's coverage shows, and unlike surfaces in their slab's thickness and in how fully they're ended."], "members": [{"member": "GaCl3", "note": "0.8 per nm²; Ga bonded to the surface's H at 1.81 Å; counted from the monomer, though its vapour can be largely dimers; the search also met a lower product of a reaction, at -0.78 eV in r²SCAN+rVV10; its class is unchecked against measurements", "r²SCAN+rVV10": -0.67, "rev-vdW-DF2": -0.6, "RPBE-D3": -0.56, "HSE06-D3": -0.82, "ωB97M-V": -0.7}, {"member": "GaMe3", "note": "0.8 per nm²; Ga partly bonded to the surface's H at 2.09 Å; the search also met a lower product of a reaction, at -0.64 eV in r²SCAN+rVV10; its class is unchecked against measurements", "r²SCAN+rVV10": -0.47, "rev-vdW-DF2": -0.43, "RPBE-D3": -0.39, "HSE06-D3": -0.58, "ωB97M-V": -0.52}, {"member": "GaEt3", "note": "0.8 per nm²; Ga partly bonded to the surface's H at 2.06 Å; its class is unchecked against measurements", "r²SCAN+rVV10": -0.62, "rev-vdW-DF2": -0.61, "RPBE-D3": -0.56, "HSE06-D3": -0.77, "ωB97M-V": -0.72}], "agreement": {"margin": 0.05, "all methods": {"on_each_member's_sign": {"agree": 3, "disagree": 0}, "on_each_pair's_order": {"agree": 2, "disagree": 0, "too_close_to_tell": 1}}, "rev-vdW-DF2 against r²SCAN+rVV10": {"on_each_member's_sign": {"agree": 3, "disagree": 0}, "on_each_pair's_order": {"agree": 2, "disagree": 0, "too_close_to_tell": 1}, "mean_difference": 0.04, "mean_absolute_difference_as_percent_of_the_mean_size": 6.8, "mean_absolute_difference_in_changes_between_members_as_percent_of_their_mean_size": 30.0}, "RPBE-D3 against r²SCAN+rVV10": {"on_each_member's_sign": {"agree": 3, "disagree": 0}, "on_each_pair's_order": {"agree": 2, "disagree": 0, "too_close_to_tell": 1}, "mean_difference": 0.0833, "mean_absolute_difference_as_percent_of_the_mean_size": 14.2, "mean_absolute_difference_in_changes_between_members_as_percent_of_their_mean_size": 25.0}, "HSE06-D3 against r²SCAN+rVV10": {"on_each_member's_sign": {"agree": 3, "disagree": 0}, "on_each_pair's_order": {"agree": 2, "disagree": 0, "too_close_to_tell": 1}, "mean_difference": -0.137, "mean_absolute_difference_as_percent_of_the_mean_size": 23.3, "mean_absolute_difference_in_changes_between_members_as_percent_of_their_mean_size": 20.0}, "ωB97M-V against r²SCAN+rVV10": {"on_each_member's_sign": {"agree": 3, "disagree": 0}, "on_each_pair's_order": {"agree": 2, "disagree": 0, "too_close_to_tell": 1}, "mean_difference": -0.06, "mean_absolute_difference_as_percent_of_the_mean_size": 10.2, "mean_absolute_difference_in_changes_between_members_as_percent_of_their_mean_size": 35.0}}}]}